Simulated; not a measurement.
{"formula": "TiCoZn2", "space_group": "Pmmn", "property": "magnetocrystalline anisotropy and orbital moments", "method": {"name": "r²SCAN with spin–orbit coupling, in the projected form, by second variation, summed by tetrahedra", "program": "dft", "known_error": "On 20 ferromagnetic metals in our tests, given their measured structures and orders, it had the measured easy direction for 16 and the anisotropy constant within a factor of two for 10, but another order can reverse its sign. r²SCAN has no unique form for spins that can tilt. On 60 random magnets with small cells, in the DFT code but with smearing, older PAW data and coarser k-meshes, the spin–orbit part in its multicollinear form, which we trust less, differed from the projected form's by a median of 21%, and had the other sign for 6. In the projected form, second variation came within 10% of self-consistent runs for 56 of the 58 of those that had both."}, "notes": ["In the calculated order, spins are opposed in all of the Co–Co pairs at 3.75 Å and in none at 4.25 Å. The real crystal's pattern can be another.", "The anisotropy is for 0 K, and includes the dipolar energy. We haven't tested the orbital moments against measurements.", "The remaining notes are on the crystal's structure and ground state.", "r²SCAN can give a metal moments that are too large, or that the real one lacks, and can choose the wrong order."], "structure": {"origin_choice": 2, "cell": {"a": 4.247, "b": 5.413, "c": 4.631}, "sites": [["Ti", "2a", 0.25, 0.25, 0.1228], ["Co", "2b", 0.25, 0.75, 0.1618], ["Zn", "4e", 0.25, 0.5057, 0.6481]], "relaxed_in": "r²SCAN", "starting_structure": "a guess, made by putting other elements into a known structure and scaling its cell"}, "values": {"anisotropy_constant_MJ_per_m3": 0.13, "anisotropy_energy_meV_per_magnetic_atom": 0.044, "easy_axis": "b", "hard_axis": "a", "direction_is_clear_of_the_k_point_error": true, "orbital_moments_μB": {"spins along b": {"Ti": -0.018, "Co": 0.055}, "spins along c": {"Ti": -0.007, "Co": 0.058}}}, "ground_state": {"method": "r²SCAN", "program": "dft", "energy_above_hull_meV_per_atom": null, "magnetic_order": "antiferromagnetic"}, "notes_on_the_results": {"notes": ["Spin–orbit coupling is added to the collinear state by second variation. In r²SCAN the spin moments within atomic spheres are Ti ±0.45, Co ±1.31 μB. The magnetic atoms are taken to be those of Co.", "The easiest direction is b. Spins along c cost 0.044 meV per magnetic atom more, and along a, the hardest, 0.064. The barrier between the first two is K = 0.133 MJ/m³, to within about 0.010 from the k-points and how they are summed.", "In meV per magnetic atom, the energy along c less that along b is made of +0.0343 from spin–orbit coupling in second variation with smearing, −0.0023 from removing the smearing and +0.0121 from the dipolar fields between the atoms (without a sample's shape). Half the change in each element's spin–orbit energy is Ti −0.0104, Co +0.0336, Zn +0.0105. That splits what two elements cause together equally between them, and would add up to the first part if second order were exact.", "Orbital moments are means over a site's atoms, projected on orthogonalised (Löwdin) atomic orbitals, in second variation, and positive where parallel to the atom's spin.", "The dipolar part is summed over the spin density of the run without spin–orbit coupling. It leaves out each atom's field on itself, taking an atom to be all the points that lie nearest to it. With touching spheres as the atoms, it would be +0.0118 meV per magnetic atom, in place of +0.0121.", "In its projected form, r²SCAN sees the spin density only along the direction that is being tested, so a tilt of the spins away from that direction has no exchange field.", "The finest k-mesh has 1,728 points. The directions' energies are summed on it by tetrahedra, which have no smearing but converge more slowly with the k-mesh. The density, the spin and orbital moments and the elements' shares have a Gaussian smearing of 0.1 eV. The PAW data and the cutoff, of 561 eV, are the defaults of the DFT code.", "The remaining notes are on the crystal's structure and ground state.", "The energy above the hull isn't given."]}, "run_times": {"this_property": ["r²SCAN single point (16 atoms, 216 k-points, spin-polarised): 16 s on 8 vCPUs (Intel Xeon).", "NumPy and SciPy, dipolar sum over the spin density: 3 s on 8 vCPUs (Intel Xeon).", "r²SCAN single point with force-theorem magnetic anisotropy, continued from the converged state (16 atoms, 216 k-points, 1,728-point k-mesh for the non-self-consistent bands, spin-polarised): 3.3 min on 8 vCPUs (Intel Xeon).", "Together these used 29 vCPU-minutes."]}}